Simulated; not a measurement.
{"material": "Im-3m Fe(110) on Pca2₁ HfO₂(110)", "family": "metals on semiconductors and insulators", "design": {"substrate": "HfO2 Pca2_1", "film": "Fe", "fit": 1}, "method": "One abrupt interface between two stoichiometric slabs in vacuum, at 0 K, with the film strained to the substrate. Indices are on the axes of each space group's standard setting. Each crystal was relaxed beforehand in r²SCAN+rVV10 in VASP. The learned potential PET-MAD ranked its faces and endings, and with D3 chose the arrangement, and but for magnetic metals and some other magnets set the film's thinning and inner displacements and each slab's far face, which DFT holds as they are. r²SCAN+rVV10 in our DFT code (PAW, 480 eV, dipole correction) relaxed up to 6 Å on each side of the interface, and the same atoms of each slab alone, for up to three pairs of endings. The values are those of the pair with the highest work of separation less the cost of its two cuts, which is the potential's less what the bare slabs gain in DFT. Band edges are those of the unstrained bulk crystals in HSE06, plus any spin–orbit shift from r²SCAN in VASP, lined up by the atoms' potentials in each slab's middle, and followed to the interface along any field there.", "check_against_measurements": {"summary": "The barriers were compared with published measurements on 249 pairs, whatever face was measured and with a pair's two barriers related by its measured gap, and were 0.45 eV off for electrons and 0.53 for holes (root mean square), with the largest misses on wide gaps. Their differences between two substrates under one metal beat predicting none, though for electrons only narrowly without the gaps of over 5 eV, but those between two metals on one substrate didn't: they were 0.44 eV off against 0.38, though 70% of those measured at 0.2 eV or more had the right sign. The works were compared with those of 62 pairs, mostly from liquid drops on ceramics or glass and then raised by 28% (the median by which the solid metals' calculated surface energies exceed their liquids' measured surface tensions), and were 0.76 J/m² too high on average, most of all on nitrides, SiC and diamond, and their differences were worse than predicting none (1.04 against 0.54 J/m²). The dipole is unchecked. Where two metals' barriers were calculated to differ by 0.65 eV or more, the measured difference was typically a third of that, so a ranking of metals is the calculation's, and may not hold in real contacts. The 25 electron barriers that were calculated at 0.6 eV or less, with 1.5 eV or more for holes, were 0.5 eV too low on average. About a fifth of the library was added after this comparison: most of its magnets, ordered alloys and semimetals, every crystal of over 24 atoms, and those with Pr, Nd or a noble gas. Eleven electron barriers with those metals, seven of them Cr's, were then 0.77 eV off, or 0.43 without Cr on BN, which was 2.2 eV too low. Three more were stopped unfinished.", "properties": {"electron barrier": {"bar": "missed, with an error in a change of substrate of 0.63 eV, against a bar of 0.40 and 1.31 for predicting no change", "least_change_taken_as_resolved": "0.65 eV"}, "hole barrier": {"bar": "missed, with an error in a change of substrate of 0.80 eV, against a bar of 0.40 and 1.71 for predicting no change", "least_change_taken_as_resolved": "0.8 eV"}}, "failed": {"a barrier's change between two metals on one substrate": "an error of 0.44 eV, against a bar of 0.40 and 0.38 for predicting no change", "work of separation": "an error in a change of 1.04 J/m², against a bar of 0.45 and 0.54 for predicting no change"}}, "known_limit": "Against measurements of liquid metals on crystals with a gap, this method's works of separation did worse than predicting no change. They are those of ideal, clean faces, and can be many times the measured ones, above all on diamond, SiC and nitrides.", "warnings": ["Nothing tests how far the two crystals would react in time, or whether this interface could be grown. Other faces, endings or oxygen contents can give very different values."], "substrate": {"formula": "HfO2", "space_group": "Pca2_1", "lattice_lengths_A": [5.223, 5.015, 5.037], "face": "(110)", "cells_in_the_ending": 1, "outer_planes_before_relaxing": "HfO₃, Hf at 0.4 Å, O at 0.9 Å, O at 1.3 Å", "on_the_relaxed_bare_face": "each element's outermost atom lies at a depth of 0.0 Å for O and 0.4 Å for Hf", "hse06_gap_eV": 6.04, "r2scan_rvv10_gap_without_spin_orbit_coupling_eV": 4.95, "spin_orbit_coupling_included": true, "bare_ionisation_energy_eV": 7.11, "bare_electron_affinity_eV": 1.07}, "film": {"formula": "Fe", "space_group": "Im-3m", "lattice_lengths_A": [2.855, 2.855, 2.855], "face": "(110)", "cells_in_the_ending": 1, "outer_planes_before_relaxing": "Fe, Fe at 2.0 Å", "note": "The lattice lengths are the unstrained crystal's, and the bare levels the strained film's.", "bare_work_function_eV": 4.77}, "fit": "6 cells of Fe(110) on 1 of HfO₂(110), with [1-1-1] along [001], in 36.5 Å² and 96 atoms; the film is strained by +3.5% and +1.9% in the plane and −3.0% along its normal", "values": {"electron_barrier_eV": 2.19, "hole_barrier_eV": 3.85, "work_of_separation_J_per_m2": 2.1, "shortest_distance_across_A": 1.96, "interface_dipole_eV": 1.51}, "standard_errors": {"work_of_separation_J_per_m2": 0.02, "electron_barrier_eV": 0.14, "hole_barrier_eV": 0.14, "interface_dipole_eV": 0.1, "shortest_distance_across_A": 0.05}, "definitions": {"electron_barrier_eV": "The substrate's conduction edge less the Fermi level.", "hole_barrier_eV": "The Fermi level less the substrate's valence edge.", "work_of_separation_J_per_m2": "The energy to part the interface into two relaxed slabs, with the film still strained.", "shortest_distance_across_A": "The shortest distance between an atom of the substrate and one of the film.", "interface_dipole_eV": "How far joining raises the film's levels against the substrate's, from where a common vacuum level puts them.", "standard_errors": "Rough allowances for tied endings, a field in a slab, charge in r²SCAN's bands or a semimetal's gap on the k-mesh. They aren't statistical, and leave out the method's own error."}, "search": ["the learned potential PET-MAD, with D3's dispersion, relaxed 32 placings of 2 pairs of endings, and has a work of separation of 2.64 J/m² for this one", "HfO₂ ends, before relaxing and in one cell of its face, in HfO₃, Hf at 0.4 Å, O at 0.9 Å, O at 1.3 Å", "the potential has no spin, and was given Cr in place of Fe", "in the search, ferromagnetic Fe kept its bulk's structure throughout"], "other_endings": ["in the same DFT with HfO₂ ending in O, Hf₂O at 0.6 Å, O₂ at 0.9 Å, HfO₃ at 2.4 Å, which ranks 0.16 J/m² behind: electron barrier 1.91 eV, hole barrier 4.13 eV, dipole +1.72 eV and work of separation 2.06 J/m², with a bare ionisation energy of 7.18 eV for HfO₂ and Fe–O nearest across (its joined cell's furthest atom, of O, moved 0.30 Å)", "another pair of endings ties with the first, in this ranking or in the potential's alone, so its values could have come first"], "bonding": "shortest distance across 1.96 Å (Fe–O, the film's atom first); contacts within 1.17 times their covalent radii and 0.7 Å of both atoms' shortest: Fe–O 11.0 per nm² at 1.96–2.25 Å, Fe–Hf 8.2 per nm² at 2.61–3.25 Å", "structure": {"cell_A": [[5.037, 0.0, 0.0], [0.0, 7.24, 0.0], [0.0, 0.0, 43.2]], "symbols": "O O O Hf Hf O O Hf Hf O O O O O O Hf Hf O O Hf Hf O O O O O O Hf Hf O O Hf Hf O O O O O O Hf Hf O O Hf Hf O O O O O O Hf Hf O O Hf Hf O O O Fe Fe Fe Fe Fe Fe Fe Fe Fe Fe Fe Fe Fe Fe Fe Fe Fe Fe Fe Fe Fe Fe Fe Fe Fe Fe Fe Fe Fe Fe Fe Fe Fe Fe Fe Fe", "substrate_atoms": 60, "positions_from_the_learned_potential_A": [[1.21, 3.31, 7.33], [3.4, 0.47, 7.36], [3.82, 3.24, 7.5], [0.03, 4.9, 7.77], [4.98, 1.58, 7.81], [0.85, 6.81, 7.85], [3.27, 5.32, 8.66], [2.53, 3.36, 9.08], [2.54, 7.16, 9.1], [1.27, 1.67, 9.43], [0.75, 4.51, 9.53], [3.82, 1.63, 9.54], [1.26, 6.79, 10.9], [3.22, 3.94, 10.95], [3.78, 6.7, 11.05], [0.02, 1.24, 11.22], [5.02, 5.04, 11.36], [0.7, 3.07, 11.81], [3.21, 1.58, 12.26], [2.52, 6.87, 12.76], [2.52, 3.38, 12.89], [1.26, 5.2, 13.04], [0.69, 0.69, 13.11], [3.78, 5.09, 13.15], [1.26, 3.04, 14.55], [3.21, 0.19, 14.59], [3.78, 2.92, 14.66], [0.0, 4.74, 14.81], [0.0, 1.25, 14.94], [0.69, 6.54, 15.44], [3.21, 5.05, 15.88], [2.52, 3.11, 16.38], [2.52, 6.85, 16.51], [1.26, 1.43, 16.65], [0.69, 4.16, 16.73], [3.78, 1.32, 16.76], [1.26, 6.51, 18.17], [3.21, 3.67, 18.21], [3.78, 6.39, 18.28], [0.0, 0.98, 18.43], [0.0, 4.72, 18.55], [0.7, 2.78, 19.1], [3.24, 1.29, 19.51], [2.52, 6.59, 19.97], [2.5, 3.07, 20.11], [1.25, 4.93, 20.27], [0.79, 0.46, 20.41], [3.77, 4.77, 20.39], [1.27, 2.88, 21.95], [3.37, 7.07, 21.78], [3.82, 2.6, 21.85], [4.97, 4.49, 22.0], [0.05, 0.96, 22.24], [0.76, 6.17, 22.75], [3.33, 4.72, 23.25], [2.6, 2.73, 23.62], [2.57, 6.63, 23.65], [1.34, 1.09, 23.87], [0.9, 3.77, 24.67], [3.84, 1.04, 24.0], [0.55, 2.03, 35.87], [1.38, 0.82, 33.91], [0.55, 2.03, 31.95], [1.38, 0.82, 30.0], [0.55, 2.03, 28.04], [1.38, 0.82, 26.08], [1.38, 4.44, 35.87], [2.22, 3.23, 33.91], [1.38, 4.44, 31.95], [2.22, 3.23, 30.0], [1.38, 4.44, 28.04], [2.22, 3.23, 26.08], [2.22, 6.85, 35.87], [3.06, 5.65, 33.91], [2.22, 6.85, 31.95], [3.06, 5.65, 30.0], [2.22, 6.85, 28.04], [3.06, 5.65, 26.08], [3.06, 2.03, 35.87], [3.9, 0.82, 33.91], [3.06, 2.03, 31.95], [3.9, 0.82, 30.0], [3.06, 2.03, 28.04], [3.9, 0.82, 26.08], [3.9, 4.44, 35.87], [4.74, 3.23, 33.91], [3.9, 4.44, 31.95], [4.74, 3.23, 30.0], [3.9, 4.44, 28.04], [4.74, 3.23, 26.08], [4.74, 6.85, 35.87], [0.55, 5.65, 33.91], [4.74, 6.85, 31.95], [0.55, 5.65, 30.0], [4.74, 6.85, 28.04], [0.55, 5.65, 26.08]], "relaxed_positions_A": [[1.21, 3.31, 7.33], [3.4, 0.47, 7.36], [3.82, 3.24, 7.5], [0.03, 4.9, 7.77], [4.98, 1.58, 7.81], [0.85, 6.81, 7.85], [3.27, 5.32, 8.66], [2.53, 3.36, 9.08], [2.54, 7.16, 9.1], [1.27, 1.67, 9.43], [0.75, 4.51, 9.53], [3.82, 1.63, 9.54], [1.26, 6.79, 10.9], [3.22, 3.94, 10.95], [3.78, 6.7, 11.05], [0.02, 1.24, 11.22], [5.02, 5.04, 11.36], [0.7, 3.07, 11.81], [3.21, 1.58, 12.26], [2.52, 6.87, 12.76], [2.52, 3.38, 12.89], [1.26, 5.2, 13.04], [0.69, 0.69, 13.11], [3.78, 5.09, 13.15], [1.26, 3.04, 14.55], [3.21, 0.19, 14.59], [3.78, 2.92, 14.66], [0.0, 4.74, 14.81], [0.0, 1.25, 14.94], [0.69, 6.54, 15.44], [3.21, 5.05, 15.88], [2.52, 3.11, 16.38], [2.52, 6.85, 16.51], [1.26, 1.43, 16.65], [0.69, 4.16, 16.73], [3.78, 1.32, 16.76], [1.26, 6.51, 18.17], [3.21, 3.67, 18.21], [3.78, 6.39, 18.28], [0.0, 0.98, 18.43], [0.0, 4.72, 18.55], [0.69, 2.78, 19.05], [3.19, 1.28, 19.47], [2.52, 6.57, 19.99], [2.52, 3.09, 20.11], [1.26, 4.91, 20.28], [0.69, 0.38, 20.37], [3.79, 4.79, 20.39], [1.23, 2.76, 21.79], [3.23, 7.11, 21.81], [3.77, 2.61, 21.81], [5.0, 4.44, 22.1], [-0.03, 0.95, 22.19], [0.64, 6.21, 22.79], [3.16, 4.72, 23.08], [2.46, 2.78, 23.5], [2.49, 6.58, 23.69], [1.25, 1.11, 23.82], [0.62, 3.75, 24.12], [3.71, 1.12, 23.95], [0.22, 2.49, 35.78], [1.06, 1.28, 33.82], [0.22, 2.49, 31.87], [1.04, 1.31, 29.91], [0.22, 2.5, 27.84], [1.15, 1.2, 25.87], [1.06, 4.9, 35.78], [1.9, 3.69, 33.82], [1.06, 4.9, 31.87], [1.93, 3.68, 29.9], [1.08, 4.92, 27.97], [1.88, 3.82, 25.97], [1.9, 7.31, 35.78], [2.74, 6.11, 33.82], [1.9, 7.31, 31.87], [2.74, 6.11, 29.92], [1.88, 7.38, 27.99], [2.75, 6.13, 26.25], [2.74, 2.49, 35.78], [3.58, 1.28, 33.82], [2.74, 2.49, 31.87], [3.57, 1.29, 29.9], [2.75, 2.5, 27.88], [3.62, 1.24, 25.9], [3.58, 4.9, 35.78], [4.42, 3.69, 33.82], [3.58, 4.9, 31.87], [4.45, 3.68, 29.91], [3.63, 4.84, 27.98], [4.4, 3.79, 25.8], [4.42, 7.31, 35.78], [0.22, 6.11, 33.82], [4.42, 7.31, 31.87], [0.22, 6.11, 29.92], [4.42, 7.32, 27.95], [0.25, 6.11, 26.0]], "largest_force_eV_per_A": 0.067}, "run_times": ["structure search with the learned potential PET-MAD and D3 (96 atoms): 200 s on 16 vCPUs (AMD EPYC).", "r²SCAN+rVV10 potentials and edges of a bulk crystal in our DFT code (12 atoms): 10 s on 16 vCPUs (Intel Xeon).", "HSE06 band edges of a bulk crystal in our DFT code (12 atoms): 11 s on 16 vCPUs (AMD EPYC).", "r²SCAN+rVV10 relaxation of a slab in our DFT code, 6 runs (36 to 96 atoms): 53 to 2,254 s each on 16 vCPUs (AMD EPYC, Intel Xeon).", "r²SCAN+rVV10 single point of a slab in our DFT code, 2 runs (96 atoms): 612 to 730 s each on 60 vCPUs (Intel Xeon).", "r²SCAN+rVV10 single point of a slab in our DFT code, 3 runs (36 to 60 atoms): 179 to 203 s each on 16 vCPUs (Intel Xeon)."]}